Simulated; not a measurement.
{"material": "Fm-3m LaMg₃(111) on P2₁2₁2₁ Ag₂GeO₃(010)", "family": "metals on semiconductors and insulators", "design": {"substrate": "Ag2GeO3", "film": "LaMg3", "fit": 1}, "method": "Our DFT code. r²SCAN+rVV10 with PAW at 480 eV and a dipole correction, on two stoichiometric slabs that meet at one interface, in vacuum. A metal's slab is about 12 Å thick, and another's about 18 to 22 Å, or less in the densest crystals. The learned potential PET-MAD, with D3, thins the strained film, relaxes each slab's far face, and searches the placings of a few stored endings. It moves a magnetic metal, and some other magnets, only as a whole, and those thin as a usual metal does. For up to three pairs of endings, DFT then relaxes up to 6 Å on each side of the interface, with the rest of the film rigid, and the same atoms of each slab alone. The values are those of the pair with the highest work of separation less the cost of its two cuts, which is the potential's less what the bare slabs gain in DFT. Band edges are the unstrained bulk crystals' in HSE06, plus spin–orbit shifts from r²SCAN in VASP where an element is as heavy as Cu (in a magnet, only with Se, Br, Te or I). They are lined up by the atoms' potentials in each slab's middle, and followed to the interface along any field there. Where a metal's carriers enter r²SCAN's own bands, they are read just behind the relaxed atoms. The crystals were relaxed once beforehand in VASP's r²SCAN+rVV10, and PET-MAD ranked their faces.", "check_against_measurements": {"summary": "The barriers were compared with published measurements on 249 pairs, whatever face was measured and with a pair's two barriers related by its measured gap, and were 0.45 eV off for electrons and 0.53 for holes (root mean square), with the largest misses on wide gaps. Their differences between two substrates under one metal beat predicting none, though for electrons only narrowly without the gaps of over 5 eV, but those between two metals on one substrate didn't: they were 0.44 eV off against 0.38, though 70% of those measured at 0.2 eV or more had the right sign. The works were compared with those of 62 pairs, mostly from liquid drops on ceramics or glass and then raised by 28% (the median by which the solid metals' calculated surface energies exceed their liquids' measured surface tensions), and were 0.76 J/m² too high on average, most of all on nitrides, SiC and diamond, and their differences were worse than predicting none (1.04 against 0.54 J/m²). The dipole is unchecked. Where two metals' barriers were calculated to differ by 0.65 eV or more, the measured difference was typically a third of that, so a ranking of metals is the calculation's, and may not hold in real contacts. The 25 electron barriers that were calculated at 0.6 eV or less, with 1.5 eV or more for holes, were 0.5 eV too low on average. About a fifth of the library was added after this comparison: most of its magnets, ordered alloys and semimetals, every crystal of over 24 atoms, and those with Pr, Nd or a noble gas. Eleven electron barriers with those metals, seven of them Cr's, were then 0.77 eV off, or 0.43 without Cr on BN, which was 2.2 eV too low. Three more were stopped unfinished.", "properties": {"electron barrier": {"bar": "missed, with an error in a change of substrate of 0.63 eV, against a bar of 0.40 and 1.31 for predicting no change", "least_change_taken_as_resolved": "0.65 eV"}, "hole barrier": {"bar": "missed, with an error in a change of substrate of 0.80 eV, against a bar of 0.40 and 1.71 for predicting no change", "least_change_taken_as_resolved": "0.8 eV"}}, "failed": {"a barrier's change between two metals on one substrate": "an error of 0.44 eV, against a bar of 0.40 and 0.38 for predicting no change", "work of separation": "an error in a change of 1.04 J/m², against a bar of 0.45 and 0.54 for predicting no change"}}, "known_limit": "Against measurements of liquid metals on crystals with a gap, this method's works of separation did worse than predicting no change. They are those of ideal, clean faces, and can be many times the measured ones, above all on diamond, SiC and nitrides.", "no_result": "In the learned potential PET-MAD the two crystals' atoms mix at once, so the search found no abrupt interface.", "run_times": ["r²SCAN+rVV10 potentials and edges of a bulk crystal in our DFT code (24 atoms): 10 s on 16 vCPUs (AMD EPYC).", "HSE06 band edges of a bulk crystal in our DFT code (24 atoms): 21 s on 60 vCPUs (AMD EPYC)."]}